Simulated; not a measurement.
{"material": "Pmc2₁ AlGaN₂(100) [wurtzite (11-20)] on F-43m ZnSe(110)", "family": "junctions of semiconductors and insulators", "design": {"substrate": "ZnSe", "film": "AlGaN2", "fit": 1}, "method": "One abrupt interface between two stoichiometric slabs in vacuum, at 0 K, with the film strained to the substrate. Indices are on the axes of each space group's standard setting. Each crystal was relaxed beforehand in r²SCAN+rVV10 in VASP. The learned potential PET-MAD ranked its faces and endings, and with D3 chose the arrangement, and but for magnetic metals and some other magnets set the film's thinning and inner displacements and each slab's far face, which DFT holds as they are. r²SCAN+rVV10 in our DFT code (PAW, 480 eV, dipole correction) relaxed up to 6 Å on each side of the interface, and the same atoms of each slab alone, for up to three pairs of endings. The values are those of the pair with the highest work of separation less the cost of its two cuts, which is the potential's less what the bare slabs gain in DFT. Band edges are those of the unstrained bulk crystals in HSE06, plus any spin–orbit shift from r²SCAN in VASP, lined up by the atoms' potentials in each slab's middle, and followed to the interface along any field there.", "check_against_measurements": {"summary": "The valence offsets were compared with published measurements on 103 pairs, whatever face was measured, and the conduction offsets on 40, many of them derived from measured gaps. They were 0.91 and 0.93 eV off (root mean square). Half of the valence offsets were within 0.38 eV, but 19 missed by over 1 eV, and the worst by 3.9 eV. Sorted afterwards, those with a face that is said to be made neutral by a partly filled plane, or with a warning of a field, did no better than predicting no change, and those with a gap of over 6 eV were about 1.2 eV off. The work and the dipole are unchecked. About a fifth of the library was added after this comparison: most of its magnets, ordered alloys and semimetals, every crystal of over 24 atoms, and those with Pr, Nd or a noble gas.", "properties": {"valence offset": {"bar": "missed, with a mean error in a change of 0.92 eV, against a bar of 0.35 and 1.76 for predicting no change", "least_change_taken_as_resolved": "0.95 eV"}, "conduction offset": {"bar": "missed, with a mean error in a change of 0.70 eV, against a bar of 0.35 and 1.42 for predicting no change", "least_change_taken_as_resolved": "0.95 eV"}}}, "known_limit": "Our DFT code often warns that a k-mesh, which is shifted off Γ, lacks the crystal's symmetry. For 107 bulk crystals with that warning, the HSE06 gaps were within 0.1 eV of VASP's. Its effect on the slabs is untested.", "warnings": ["Under this face, AlGaN₂'s ordered cell has planes with unlike shares of Ga and Al, where a random alloy's are alike. So its bare levels and the values belong to this ordering and ending, and needn't be the alloy's.", "AlGaN₂ is a small ordered cell, which stands for a crystal whose mixed atoms are usually disordered. Its gap and band edges may differ from a random one's by a few tenths of an eV.", "Nothing tests how far the two crystals would react in time, or whether this interface could be grown. Other faces, endings or oxygen contents can give very different values."], "substrate": {"formula": "ZnSe", "space_group": "F-43m", "lattice_lengths_A": [5.645, 5.645, 5.645], "face": "(110)", "cells_in_the_ending": 1, "outer_planes_before_relaxing": "ZnSe, ZnSe at 2.0 Å", "on_the_relaxed_bare_face": "each element's outermost atom lies at a depth of 0.0 Å for Se and 0.6 Å for Zn", "hse06_gap_eV": 2.34, "r2scan_rvv10_gap_without_spin_orbit_coupling_eV": 1.87, "spin_orbit_coupling_included": true, "bare_ionisation_energy_eV": 6.18, "bare_electron_affinity_eV": 3.84}, "film": {"formula": "AlGaN2", "space_group": "Pmc2_1", "lattice_lengths_A": [3.141, 5.435, 5.088], "face": "(100)", "cells_in_the_ending": 1, "outer_planes_before_relaxing": "Al₂N₂, Ga₂N₂ at 1.6 Å", "on_the_relaxed_bare_face": "each element's outermost atom lies at a depth of 0.0 Å for N, 0.2 Å for Al and 1.4 Å for Ga", "note": "The lattice lengths are the unstrained crystal's, and the bare levels the strained film's.", "hse06_gap_eV": 4.39, "r2scan_rvv10_gap_without_spin_orbit_coupling_eV": 3.55, "spin_orbit_coupling_included": true, "bare_ionisation_energy_eV": 6.83, "bare_electron_affinity_eV": 2.44}, "fit": "3 cells of AlGaN₂(100) on 4 of ZnSe(110), with [010] along [001], in 90.1 Å² and 224 atoms; the film is strained by +4.6% and +3.9% in the plane and −1.9% along its normal", "values": {"valence_offset_eV": -0.85, "conduction_offset_eV": 1.2, "work_of_separation_J_per_m2": 0.84, "shortest_distance_across_A": 2.01, "interface_dipole_eV": -0.19, "alignment": "straddling (type I), with the lower conduction edge in ZnSe and the higher valence edge in ZnSe"}, "standard_errors": {}, "definitions": {"valence_offset_eV": "The film's valence edge less the substrate's.", "conduction_offset_eV": "The film's conduction edge less the substrate's.", "work_of_separation_J_per_m2": "The energy to part the interface into two relaxed slabs, with the film still strained.", "shortest_distance_across_A": "The shortest distance between an atom of the substrate and one of the film.", "interface_dipole_eV": "How far joining raises the film's levels against the substrate's, from where a common vacuum level puts them."}, "search": ["the learned potential PET-MAD, with D3's dispersion, relaxed 32 placings of 2 pairs of endings, and has a work of separation of 0.86 J/m² for this one", "ZnSe ends, before relaxing and in one cell of its face, in ZnSe, ZnSe at 2.0 Å", "AlGaN₂ ends, before relaxing and in one cell of its face, in Al₂N₂, Ga₂N₂ at 1.6 Å", "AlGaN₂'s indices are on its ordered cell's axes, and its (100) is the (11-20) face of its parent wurtzite"], "other_endings": ["in the same DFT with AlGaN₂ ending in Ga₂N₂, Al₂N₂ at 1.6 Å, which ranks 0.11 J/m² behind: valence offset −1.20 eV, conduction offset +0.85 eV, dipole −0.22 eV and work of separation 0.72 J/m², with a bare ionisation energy of 7.16 eV for AlGaN₂ and N–Zn nearest across (its joined cell's furthest atom, of Zn, moved 0.90 Å)"], "bonding": "shortest distance across 2.01 Å (N–Zn, the film's atom first); contacts within 1.17 times their covalent radii and 0.7 Å of both atoms' shortest: N–Zn 3.3 per nm² at 2.01–2.07 Å, Al–Se 4.4 per nm² at 2.56–2.72 Å, Al–Zn 1.1 per nm² at 2.63 Å", "structure": {"cell_A": [[0.0, 5.645, 0.0], [-15.966, 0.0, 0.0], [0.0, 0.0, 50.4]], "symbols": "Zn Se Zn Se Zn Se Zn Se Zn Se Zn Se Zn Se Zn Se Zn Se Zn Se Zn Se Zn Se Zn Se Zn Se Zn Se Zn Se Zn Se Zn Se Zn Se Zn Se Zn Se Zn Se Zn Se Zn Se Zn Se Zn Se Zn Se Zn Se Zn Se Zn Se Zn Se Zn Se Zn Se Zn Se Zn Se Zn Se Zn Se Zn Se Zn Se Zn Se Ga Ga N N Al Al N N Ga Ga N N Al Al N N Ga Ga N N Al Al N N Ga Ga N N Al Al N N Ga Ga N N Al Al N N Ga Ga N N Al Al N N Ga Ga N N Al Al N N Ga Ga N N Al Al N N Ga Ga N N Al Al N N Ga Ga N N Al Al N N Ga Ga N N Al Al N N Ga Ga N N Al Al N N Ga Ga N N Al Al N N Ga Ga N N Al Al N N Ga Ga N N Al Al N N Ga Ga N N Al Al N N Ga Ga N N Al Al N N Ga Ga N N Al Al N N", "substrate_atoms": 80, "positions_from_the_learned_potential_A": [[-9.98, 3.24, 7.45], [-7.99, 4.36, 6.82], [-11.97, 5.63, 8.89], [-9.98, 1.41, 8.99], [-9.98, 2.83, 10.99], [-11.97, 4.25, 10.94], [-11.97, 0.0, 12.96], [-9.98, 1.41, 12.96], [-9.98, 2.82, 14.95], [-11.97, 4.23, 14.95], [-11.97, 0.0, 16.95], [-9.98, 1.41, 16.95], [-9.98, 2.82, 18.94], [-11.97, 4.23, 18.94], [-11.92, 0.01, 20.94], [-9.94, 1.38, 20.96], [-10.07, 2.66, 23.06], [-11.95, 4.29, 22.97], [-12.49, 5.61, 25.01], [-10.15, 1.04, 24.93], [-5.99, 3.24, 7.45], [-3.99, 4.36, 6.82], [-7.98, 5.63, 8.89], [-5.99, 1.41, 8.99], [-5.99, 2.83, 10.99], [-7.98, 4.25, 10.94], [-7.98, 0.0, 12.96], [-5.99, 1.41, 12.96], [-5.99, 2.82, 14.95], [-7.98, 4.23, 14.95], [-7.98, 0.0, 16.95], [-5.99, 1.41, 16.95], [-5.99, 2.82, 18.94], [-7.98, 4.23, 18.94], [-7.98, 5.5, 21.06], [-6.03, 1.38, 20.95], [-5.91, 2.58, 23.1], [-7.97, 3.95, 23.03], [-7.99, 5.47, 24.93], [-5.85, 0.95, 24.95], [-2.0, 3.24, 7.45], [-0.0, 4.36, 6.82], [-3.99, 5.63, 8.89], [-2.0, 1.41, 8.99], [-1.99, 2.83, 10.99], [-3.99, 4.25, 10.94], [-3.99, 0.0, 12.96], [-2.0, 1.41, 12.96], [-2.0, 2.82, 14.95], [-3.99, 4.23, 14.95], [-3.99, 0.0, 16.95], [-2.0, 1.41, 16.95], [-2.0, 2.82, 18.94], [-3.99, 4.23, 18.94], [-4.04, 0.02, 20.92], [-2.0, 1.42, 20.9], [-1.97, 3.05, 22.69], [-4.02, 4.22, 22.88], [-3.47, 5.56, 24.81], [-2.06, 1.81, 24.76], [-13.97, 3.24, 7.45], [-11.98, 4.36, 6.82], [-15.96, 5.63, 8.89], [-13.97, 1.41, 8.99], [-13.97, 2.83, 10.99], [-15.97, 4.25, 10.94], [0.0, 0.0, 12.96], [-13.97, 1.41, 12.96], [-13.97, 2.82, 14.95], [0.0, 4.23, 14.95], [0.0, 0.0, 16.95], [-13.97, 1.41, 16.95], [-13.97, 2.82, 18.94], [0.0, 4.23, 18.94], [-15.95, 0.08, 20.84], [-13.95, 1.44, 20.91], [-13.94, 3.03, 22.74], [-15.94, 4.48, 22.93], [-15.94, 0.8, 24.38], [-13.91, 1.91, 24.86], [-2.1, 0.58, 43.42], [-15.41, 2.06, 43.42], [-0.27, 0.41, 43.58], [-13.58, 2.24, 43.58], [-15.54, 5.05, 42.17], [-2.24, 3.24, 42.17], [-13.59, 5.02, 42.16], [-0.28, 3.27, 42.15], [-2.23, 0.39, 40.56], [-15.53, 2.26, 40.56], [-0.2, 0.35, 40.58], [-13.5, 2.29, 40.58], [-15.53, 5.07, 39.04], [-2.22, 3.22, 39.04], [-13.57, 5.02, 39.05], [-0.27, 3.27, 39.04], [-2.22, 0.38, 37.51], [-15.53, 2.26, 37.51], [-0.19, 0.36, 37.51], [-13.5, 2.28, 37.51], [-15.52, 5.07, 35.97], [-2.22, 3.22, 35.97], [-13.56, 5.02, 35.97], [-0.26, 3.27, 35.97], [-2.22, 0.38, 34.43], [-15.53, 2.26, 34.43], [-0.19, 0.36, 34.42], [-13.5, 2.28, 34.43], [-15.52, 5.07, 32.88], [-2.22, 3.22, 32.88], [-13.56, 5.02, 32.89], [-0.26, 3.27, 32.88], [-2.22, 0.38, 31.33], [-15.52, 2.27, 31.35], [-0.19, 0.38, 31.35], [-13.5, 2.27, 31.35], [-15.53, 5.08, 29.84], [-2.21, 3.21, 29.8], [-13.57, 5.02, 29.78], [-0.26, 3.27, 29.83], [-2.23, 0.38, 28.16], [-15.53, 2.29, 28.24], [-0.18, 0.42, 28.24], [-13.51, 2.25, 28.28], [-15.34, 4.92, 27.02], [-2.12, 3.32, 26.83], [-13.51, 4.98, 26.69], [-0.3, 3.42, 26.88], [-7.42, 0.58, 43.42], [-4.76, 2.06, 43.42], [-5.6, 0.41, 43.58], [-2.93, 2.24, 43.58], [-4.9, 5.05, 42.17], [-7.56, 3.24, 42.17], [-2.94, 5.02, 42.16], [-5.6, 3.27, 42.15], [-7.55, 0.39, 40.56], [-4.89, 2.26, 40.56], [-5.52, 0.35, 40.58], [-2.86, 2.29, 40.58], [-4.88, 5.07, 39.04], [-7.54, 3.22, 39.04], [-2.93, 5.02, 39.05], [-5.59, 3.27, 39.04], [-7.55, 0.38, 37.51], [-4.89, 2.26, 37.51], [-5.52, 0.36, 37.51], [-2.86, 2.28, 37.51], [-4.88, 5.07, 35.97], [-7.54, 3.22, 35.97], [-2.92, 5.02, 35.97], [-5.58, 3.27, 35.97], [-7.55, 0.38, 34.43], [-4.89, 2.26, 34.43], [-5.52, 0.36, 34.42], [-2.86, 2.28, 34.43], [-4.88, 5.07, 32.88], [-7.54, 3.22, 32.88], [-2.92, 5.02, 32.89], [-5.58, 3.27, 32.88], [-7.53, 0.38, 31.36], [-4.87, 2.26, 31.36], [-5.51, 0.37, 31.36], [-2.85, 2.28, 31.33], [-4.88, 5.08, 29.84], [-7.53, 3.21, 29.86], [-2.91, 5.02, 29.75], [-5.58, 3.28, 29.84], [-7.54, 0.38, 28.27], [-4.87, 2.3, 28.24], [-5.53, 0.44, 28.33], [-2.85, 2.26, 28.22], [-4.91, 5.02, 26.94], [-7.42, 3.33, 27.04], [-3.06, 4.94, 26.68], [-5.66, 3.4, 26.89], [-12.75, 0.58, 43.42], [-10.08, 2.06, 43.42], [-10.92, 0.41, 43.58], [-8.26, 2.24, 43.58], [-10.22, 5.05, 42.17], [-12.88, 3.24, 42.17], [-8.27, 5.02, 42.16], [-10.93, 3.27, 42.15], [-12.87, 0.39, 40.56], [-10.21, 2.26, 40.56], [-10.84, 0.35, 40.58], [-8.18, 2.29, 40.58], [-10.2, 5.07, 39.04], [-12.87, 3.22, 39.04], [-8.25, 5.02, 39.05], [-10.91, 3.27, 39.04], [-12.87, 0.38, 37.51], [-10.21, 2.26, 37.51], [-10.84, 0.36, 37.51], [-8.18, 2.28, 37.51], [-10.2, 5.07, 35.97], [-12.86, 3.22, 35.97], [-8.24, 5.02, 35.97], [-10.9, 3.27, 35.97], [-12.87, 0.38, 34.43], [-10.21, 2.26, 34.43], [-10.84, 0.36, 34.42], [-8.18, 2.28, 34.43], [-10.2, 5.07, 32.88], [-12.86, 3.22, 32.88], [-8.24, 5.02, 32.89], [-10.9, 3.27, 32.88], [-12.86, 0.38, 31.35], [-10.21, 2.27, 31.35], [-10.84, 0.37, 31.36], [-8.18, 2.26, 31.36], [-10.2, 5.08, 29.83], [-12.85, 3.21, 29.82], [-8.24, 5.01, 29.81], [-10.9, 3.28, 29.83], [-12.82, 0.39, 28.25], [-10.23, 2.31, 28.2], [-10.83, 0.43, 28.3], [-8.2, 2.23, 28.29], [-10.15, 5.02, 26.89], [-12.8, 3.27, 26.87], [-8.29, 4.91, 26.82], [-11.01, 3.43, 26.85]], "relaxed_positions_A": [[-9.98, 3.24, 7.45], [-7.99, 4.36, 6.82], [-11.97, 5.63, 8.89], [-9.98, 1.41, 8.99], [-9.98, 2.83, 10.99], [-11.97, 4.25, 10.94], [-11.97, 0.0, 12.96], [-9.98, 1.41, 12.96], [-9.98, 2.82, 14.95], [-11.97, 4.23, 14.95], [-11.97, 0.0, 16.95], [-9.98, 1.41, 16.95], [-9.98, 2.82, 18.94], [-11.97, 4.23, 18.94], [-11.92, 0.01, 20.94], [-9.94, 1.38, 20.95], [-10.08, 2.66, 23.06], [-11.95, 4.29, 22.96], [-12.49, 5.6, 25.01], [-10.15, 1.05, 24.92], [-5.99, 3.24, 7.45], [-3.99, 4.36, 6.82], [-7.98, 5.63, 8.89], [-5.99, 1.41, 8.99], [-5.99, 2.83, 10.99], [-7.98, 4.25, 10.94], [-7.98, 0.0, 12.96], [-5.99, 1.41, 12.96], [-5.99, 2.82, 14.95], [-7.98, 4.23, 14.95], [-7.98, 0.0, 16.95], [-5.99, 1.41, 16.95], [-5.99, 2.82, 18.94], [-7.98, 4.23, 18.94], [-7.98, 5.51, 21.06], [-6.03, 1.38, 20.95], [-5.92, 2.59, 23.1], [-7.98, 3.95, 23.02], [-8.0, 5.48, 24.93], [-5.86, 0.96, 24.94], [-2.0, 3.24, 7.45], [-0.0, 4.36, 6.82], [-3.99, 5.63, 8.89], [-2.0, 1.41, 8.99], [-1.99, 2.83, 10.99], [-3.99, 4.25, 10.94], [-3.99, 0.0, 12.96], [-2.0, 1.41, 12.96], [-2.0, 2.82, 14.95], [-3.99, 4.23, 14.95], [-3.99, 0.0, 16.95], [-2.0, 1.41, 16.95], [-2.0, 2.82, 18.94], [-3.99, 4.23, 18.94], [-4.05, 0.02, 20.92], [-2.0, 1.42, 20.9], [-1.97, 3.04, 22.68], [-4.02, 4.22, 22.87], [-3.49, 5.55, 24.81], [-2.06, 1.81, 24.77], [-13.97, 3.24, 7.45], [-11.98, 4.36, 6.82], [-15.96, 5.63, 8.89], [-13.97, 1.41, 8.99], [-13.97, 2.83, 10.99], [-15.97, 4.25, 10.94], [0.0, 0.0, 12.96], [-13.97, 1.41, 12.96], [-13.97, 2.82, 14.95], [0.0, 4.23, 14.95], [0.0, 0.0, 16.95], [-13.97, 1.41, 16.95], [-13.97, 2.82, 18.94], [0.0, 4.23, 18.94], [-15.95, 0.08, 20.84], [-13.95, 1.44, 20.91], [-13.94, 3.03, 22.73], [-15.95, 4.48, 22.93], [-15.95, 0.79, 24.37], [-13.92, 1.91, 24.87], [-2.1, 0.58, 43.43], [-15.4, 2.06, 43.43], [-0.27, 0.41, 43.59], [-13.57, 2.24, 43.6], [-15.54, 5.05, 42.18], [-2.23, 3.24, 42.19], [-13.58, 5.02, 42.17], [-0.28, 3.27, 42.17], [-2.22, 0.39, 40.57], [-15.53, 2.26, 40.57], [-0.19, 0.35, 40.6], [-13.5, 2.29, 40.6], [-15.52, 5.07, 39.06], [-2.22, 3.22, 39.06], [-13.57, 5.02, 39.06], [-0.26, 3.27, 39.06], [-2.22, 0.38, 37.52], [-15.53, 2.26, 37.52], [-0.19, 0.36, 37.52], [-13.5, 2.28, 37.52], [-15.52, 5.07, 35.98], [-2.21, 3.21, 35.98], [-13.56, 5.02, 35.98], [-0.26, 3.27, 35.98], [-2.22, 0.38, 34.44], [-15.53, 2.26, 34.44], [-0.19, 0.36, 34.44], [-13.5, 2.28, 34.44], [-15.52, 5.07, 32.9], [-2.21, 3.21, 32.9], [-13.56, 5.02, 32.9], [-0.26, 3.27, 32.9], [-2.22, 0.38, 31.34], [-15.52, 2.27, 31.36], [-0.19, 0.38, 31.36], [-13.49, 2.27, 31.36], [-15.53, 5.08, 29.84], [-2.21, 3.21, 29.81], [-13.57, 5.02, 29.79], [-0.25, 3.28, 29.84], [-2.23, 0.39, 28.17], [-15.52, 2.3, 28.24], [-0.18, 0.42, 28.25], [-13.5, 2.26, 28.29], [-15.34, 4.94, 26.99], [-2.12, 3.32, 26.83], [-13.52, 4.99, 26.7], [-0.31, 3.43, 26.89], [-7.42, 0.58, 43.43], [-4.76, 2.06, 43.43], [-5.59, 0.41, 43.59], [-2.93, 2.24, 43.6], [-4.89, 5.05, 42.18], [-7.55, 3.24, 42.19], [-2.94, 5.02, 42.17], [-5.6, 3.27, 42.17], [-7.55, 0.39, 40.57], [-4.88, 2.26, 40.57], [-5.51, 0.35, 40.6], [-2.85, 2.29, 40.6], [-4.88, 5.07, 39.06], [-7.54, 3.22, 39.06], [-2.93, 5.02, 39.06], [-5.59, 3.27, 39.06], [-7.54, 0.38, 37.52], [-4.88, 2.26, 37.52], [-5.51, 0.36, 37.52], [-2.85, 2.28, 37.52], [-4.87, 5.07, 35.98], [-7.54, 3.21, 35.98], [-2.92, 5.02, 35.98], [-5.58, 3.27, 35.98], [-7.54, 0.38, 34.44], [-4.88, 2.26, 34.44], [-5.51, 0.36, 34.44], [-2.85, 2.28, 34.44], [-4.87, 5.07, 32.9], [-7.54, 3.21, 32.9], [-2.92, 5.02, 32.9], [-5.58, 3.27, 32.9], [-7.53, 0.38, 31.36], [-4.87, 2.26, 31.36], [-5.5, 0.38, 31.38], [-2.84, 2.28, 31.35], [-4.87, 5.08, 29.85], [-7.53, 3.21, 29.86], [-2.9, 5.03, 29.77], [-5.57, 3.28, 29.86], [-7.53, 0.38, 28.27], [-4.87, 2.3, 28.25], [-5.52, 0.44, 28.35], [-2.85, 2.27, 28.24], [-4.92, 5.02, 26.95], [-7.43, 3.32, 27.02], [-3.06, 4.94, 26.7], [-5.66, 3.4, 26.91], [-12.74, 0.58, 43.43], [-10.08, 2.06, 43.43], [-10.91, 0.41, 43.59], [-8.25, 2.24, 43.6], [-10.21, 5.05, 42.18], [-12.88, 3.24, 42.19], [-8.26, 5.02, 42.17], [-10.92, 3.27, 42.17], [-12.87, 0.39, 40.57], [-10.21, 2.26, 40.57], [-10.84, 0.35, 40.6], [-8.17, 2.29, 40.6], [-10.2, 5.07, 39.06], [-12.86, 3.22, 39.06], [-8.25, 5.02, 39.06], [-10.91, 3.27, 39.06], [-12.86, 0.38, 37.52], [-10.2, 2.26, 37.52], [-10.83, 0.36, 37.52], [-8.18, 2.28, 37.52], [-10.2, 5.07, 35.98], [-12.86, 3.21, 35.98], [-8.24, 5.02, 35.98], [-10.9, 3.27, 35.98], [-12.86, 0.38, 34.44], [-10.2, 2.26, 34.44], [-10.83, 0.36, 34.44], [-8.18, 2.28, 34.44], [-10.2, 5.07, 32.9], [-12.86, 3.21, 32.9], [-8.24, 5.02, 32.9], [-10.9, 3.27, 32.9], [-12.86, 0.38, 31.35], [-10.2, 2.26, 31.36], [-10.84, 0.37, 31.37], [-8.17, 2.26, 31.37], [-10.2, 5.08, 29.84], [-12.84, 3.21, 29.83], [-8.24, 5.01, 29.83], [-10.9, 3.28, 29.84], [-12.82, 0.39, 28.26], [-10.22, 2.31, 28.21], [-10.83, 0.43, 28.31], [-8.2, 2.23, 28.3], [-10.15, 5.02, 26.9], [-12.8, 3.27, 26.88], [-8.29, 4.91, 26.83], [-11.01, 3.43, 26.87]], "largest_force_eV_per_A": 0.045}, "run_times": ["structure search with the learned potential PET-MAD and D3 (224 atoms): 627 s on 16 vCPUs (AMD EPYC).", "r²SCAN+rVV10 potentials and edges of a bulk crystal in our DFT code, 2 runs (2 to 8 atoms): 5 s each on 16 vCPUs (AMD EPYC, Intel Xeon).", "HSE06 band edges of a bulk crystal in our DFT code, 2 runs (2 to 8 atoms): 6 to 7 s each on 16 vCPUs (AMD EPYC).", "r²SCAN+rVV10 relaxation of a slab in our DFT code, 5 runs (80 to 224 atoms): 78 to 945 s each on 16 vCPUs (AMD EPYC).", "r²SCAN+rVV10 single point of a slab in our DFT code, 5 runs (80 to 224 atoms): 67 to 477 s each on 16 vCPUs (AMD EPYC)."]}